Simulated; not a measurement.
{"title": "Ordered monolayers of R–CH=CH₂ (R = butyl) on Si(100)-(2×1), with one H on each dimer atom", "method": "Plane-wave PAW DFT in VASP 6.6.1, at 0 K with no vibrations. rev-vdW-DF2 relaxed the structures, and r²SCAN+rVV10, optB88-vdW and BEEF-vdW are single points on those. The three vdW-DFs use VASP's recommended PAW datasets at 500 eV, and r²SCAN+rVV10 harder ones at 600 eV. The single points have real-space projectors, a dipole correction and on a metal a finer mesh of k-points than the relaxations. Smearing is Gaussian, of 0.15 eV on a metal and otherwise 0.03, and energies are extrapolated to none. At each density, rigid molecules with extended chains were packed from random starts, the learned potential PET-MAD-S with D3 relaxed and varied the best of those, and DFT relaxed the lowest few. The free molecule is the lowest of up to four conformers, with its chain extended.", "known_errors": "This kind of calculation missed our marks against measured monolayers, each of which was compared at its measured density, or else at the one with the lowest energy per molecule. For 33 layers the change of work function was off by 0.5 to 0.6 eV (69 to 87%, by the functional), mostly too negative, which is about as poor as guessing one value. Only 8 of those were measured from a clean face, and there rev-vdW-DF2 was off by 0.4 eV (56%). The tilts of 22 were off by 23° (109%), mostly too large. The thicknesses of 13 were off by 18%, and the densities of 18 by 19%, both mostly too small. The energies are unchecked. A second, harder search of 55 random layers found a packing over 0.1 eV lower for 3 of them, by up to 0.3 eV (16%). It moved their changes of work function, which depend strongly on the packing, by about 0.14 eV (12%) on average, and by up to 1.6 eV. Finer k-points moved 16 layers' energies by at most 0.02 eV (0.3% on average). The layer is a perfect crystal with at most three molecules in its cell, on a flat face. So small a cell can space the heads unevenly, which overstates a layer's crowding. A real layer has disordered chains, domains and pinholes, and may rebuild the face, as thiolates do on Cu, Ag and Au by binding adatoms. The search started from the stated form of the head, with acidic protons free to move, so another form may be lower. No barrier to forming the layer, or to its falling apart, was calculated. The energies leave out the entropy that a gas loses on binding, and any solvent, so they don't by themselves say which density forms. ", "face": {"name": "Si(100)-(2×1), with one H on each dimer atom", "made": "The slab was cut from the bulk crystal, with 7 atomic layers and an H-capped back. The lowest 2 layers and their H are held. It keeps the lattice constants of r²SCAN+rVV10, and was relaxed again in each layer's own cell.", "caveat": "This is the flat monohydride, whereas a wafer that was last cleaned in HF is rougher and richer in H."}, "molecule": {"formula": "C₆H₁₂", "smiles": "C=CCCCC", "R": "butyl"}, "equation": "Si–H* + R–CH=CH₂ → Si–CH₂CH₂R*", "notation": "* marks what is on the face, and a negative energy is downhill from the clean face and the gas. A tilt is from the face's normal, and the thickness runs from the clean face's highest atom to each molecule's highest, both other than H, and is averaged over the cell's molecules. The change of work function is that of the vacuum level over the face, against that under the slab. It leaves out band bending.", "layers": [{"molecules_per_nm²": 3.38, "area_per_molecule_Å²": 29.5, "molecules_in_the_cell": 2, "k_points": "2×3", "energy_of_the_equation_per_molecule_eV": {"rev-vdW-DF2": -1.71, "r²SCAN+rVV10": -1.79, "optB88-vdW": -1.84, "BEEF-vdW": -1.37}, "energy_per_area_in_rev-vdW-DF2_eV_per_nm²": -5.8, "change_of_work_function_eV": {"rev-vdW-DF2": -0.7, "r²SCAN+rVV10": -0.7, "optB88-vdW": -0.7, "BEEF-vdW": -0.7}, "tilt_of_each_tail_degrees": [60, 60], "thickness_Å": 5.2, "gauche_bonds_within_the_cell's_tails": 0, "each_molecule's_bonds_to_the_face_Å": ["C–Si 1.91", "C–Si 1.91"], "packings_relaxed_with_the_potential": 80, "DFT's_other_packings_above_it_eV_per_molecule": [0.0, 0.06]}], "structure_of_one_layer": {"molecules_per_nm²": 3.38, "cell_Å": [[8.154, -2.718, 0.0], [5.436, 5.436, 0.0], [0.0, 0.0, 36.0]], "atoms_Å": ["Si -0.00 -0.00 1.93 held", "H 4.63 4.63 1.01 held", "H 0.81 0.81 1.01 held", "Si 5.44 0.00 1.93 held", "H 4.63 -0.80 1.00 held", "H 6.24 0.80 1.00 held", "Si 4.08 1.36 3.29 held", "Si 9.51 1.36 3.29 held", "Si 2.74 -0.02 4.65", "Si 8.13 0.02 4.66", "Si 4.07 -1.36 6.10", "Si 1.36 1.36 5.94", "Si 8.14 2.73 7.50", "Si 0.01 -0.01 7.27", "Si 6.85 -1.43 8.73", "Si 4.00 1.43 8.79", "Si 11.37 2.19 9.93", "H 11.02 2.52 11.36", "Si 2.21 0.52 10.02", "Si 2.72 2.72 1.93 held", "H 1.91 1.91 1.01 held", "H 3.52 3.52 1.01 held", "Si 8.15 2.72 1.93 held", "H 7.35 1.91 1.00 held", "H 8.96 3.52 1.00 held", "Si 6.79 4.08 3.29 held", "Si 6.79 -1.36 3.29 held", "Si 5.46 2.69 4.65", "Si 10.85 2.74 4.66", "Si 6.79 1.36 6.10", "Si 4.08 4.08 5.94", "Si 5.42 0.01 7.50", "Si 2.72 2.71 7.26", "Si 9.56 1.28 8.74", "Si 6.72 4.15 8.79", "Si 8.65 -0.53 9.94", "H 8.30 -0.19 11.36", "Si 4.93 3.23 10.02", "C 2.67 0.26 11.86", "C 3.96 -0.53 12.08", "C 4.46 -0.52 13.53", "C 5.75 -1.32 13.71", "C 6.35 -1.28 15.11", "C 7.65 -2.08 15.22", "H 2.76 1.28 12.29", "H 1.82 -0.21 12.39", "H 3.80 -1.58 11.75", "H 4.75 -0.14 11.42", "H 3.68 -0.91 14.20", "H 4.63 0.53 13.84", "H 5.56 -2.38 13.43", "H 6.51 -0.97 12.98", "H 6.54 -0.23 15.40", "H 5.61 -1.66 15.84", "H 8.11 -1.99 16.21", "H 8.38 -1.74 14.47", "H 7.47 -3.15 15.03", "C 5.38 2.98 11.86", "C 6.67 2.19 12.09", "C 7.17 2.21 13.54", "C 8.46 1.41 13.73", "C 9.05 1.46 15.14", "C 10.34 0.66 15.25", "H 5.47 4.00 12.29", "H 4.53 2.51 12.38", "H 6.52 1.14 11.77", "H 7.47 2.58 11.43", "H 6.38 1.83 14.21", "H 7.34 3.26 13.84", "H 8.27 0.35 13.46", "H 9.22 1.77 13.01", "H 9.23 2.51 15.42", "H 8.31 1.08 15.86", "H 10.80 0.75 16.25", "H 11.09 1.01 14.51", "H 10.17 -0.41 15.06"]}, "run_times": ["rev-vdW-DF2 relaxation of a molecule in VASP, with the learned potential PET-MAD-S choosing the steps, 2 runs (18 atoms): 209 to 365 s each on 32 vCPUs (AMD EPYC).", "single points of a molecule in VASP, in rev-vdW-DF2, optB88-vdW, BEEF-vdW (18 atoms): 253 s on 32 vCPUs (AMD EPYC).", "single points of a molecule in VASP, in r²SCAN+rVV10 (18 atoms): 508 s on 32 vCPUs (AMD EPYC).", "search over packings with the learned potential PET-MAD-S and D3 (76 atoms): 368 s on 32 vCPUs (AMD EPYC).", "rev-vdW-DF2 relaxation in VASP, with the learned potential PET-MAD-S choosing the steps, 3 runs (76 atoms): 332 to 502 s each on 32 vCPUs (AMD EPYC, Intel Xeon).", "rev-vdW-DF2 relaxation in VASP, with the learned potential PET-MAD-S choosing the steps, 3 runs (40 atoms): 373 to 793 s each on 16 vCPUs (AMD EPYC).", "single points in VASP, in rev-vdW-DF2, optB88-vdW, BEEF-vdW (76 atoms): 206 s on 32 vCPUs (Intel Xeon).", "single points in VASP, in r²SCAN+rVV10, 2 runs (40 to 76 atoms): 252 to 690 s each on 32 vCPUs (AMD EPYC).", "single points in VASP, in rev-vdW-DF2, with spin (76 atoms): 236 s on 32 vCPUs (AMD EPYC).", "single points in VASP, in rev-vdW-DF2, optB88-vdW, BEEF-vdW (40 atoms): 379 s on 16 vCPUs (AMD EPYC)."]}